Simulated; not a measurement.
{"series": "Thermal ALD from Rh(EtCp)(cod) and CH3OH", "what_changes": "the film or its face", "about": "These values are gathered from the members' own records, and the series may have further members that aren't given here. A pair of members is compared in the methods that have both. The methods disagree on it if two put it in opposite orders, each by more than any stated margin, and it's otherwise too close to tell if one is within that margin. Signs are counted likewise. A percentage is null where the mean size is within the margin. Agreement between methods doesn't show that they're right.", "quantities": [{"quantity": "the lowest temperature at which one dose of the precursor by itself leaves a C atom a nm² in broken ligands, in K", "methods_and_checks": ["Our own mean-field simulations of thermal ALD on one face of the film, every 25 °C from 50 to 650 °C, with rate constants from plane-wave DFT: rev-vdW-DF2's structures and vibrations, and each functional's single points. Doses are 10 Pa of the precursor for 2 s and 100 Pa of each co-reactant for 10 s. optB88-vdW is close kin to rev-vdW-DF2, and RPBE has no dispersion, which can give a molecule a false barrier to landing. The model has only the film's own surface and buries free carbon only where a quantity says so, so it can miss the decomposition that ends a real window. It assumes that by-products never return, so that an uphill cycle can run, that a dose of Si or B limits itself, and that just one layer of a compound film can react in a cycle, and mixes freely. It also assumes that H and a co-reactant's own species don't crowd the precursor's, though in DFT's layers they do. Many windows rest on that, so a note gives rev-vdW-DF2's value with shared crowding where it differs. Each cycle has its own list of steps, whose choice can change a carbon-bearing precursor's growth hundreds of times, and decide whether there is any. A full layer can jam, since a step's products need their whole size in it, which can give a false lack of growth. Growth can be very sensitive to those sizes: making one residue 7% smaller cut one cycle's a hundredfold, and giving fragments that differ only in H their own sizes, in place of one, moved some onsets by over 200 K, in several functionals alike. Growth counts as the film's where it's near its composition, the precursor doesn't go on depositing with its residues, and no one foreign solid stays favoured, with over one atom a nm² of its foreign elements on the face, through all the doses (in unlimited growth, the precursor's) of the last cycle, or of most of the last ones where they swing. One usually is after some dose, so a real film may be impure. Growth doesn't count as self-limited where a longer dose of the precursor, or of a co-reactant with Al or Zn, was found to raise the deposit steeply, to several layers. All four functionals put every checked deposition from a halide, a carbonyl or RuO4 too far uphill, by about half of its enthalpy's mean size, so a lack of growth, or etching, may be false even where they agree. This model missed our pass mark against published processes (70% of each outcome right, and temperatures within 50 K, better than guessing their median and 75% in order). So did an earlier version, whose cases guided its changes. It ran at its own doses, on flat faces, and is fitted to no case, but wasn't built blind to any. Growth counted, self-limited or not, at any temperature that the paper tried, unless one foreign solid stayed favoured. The figures are rev-vdW-DF2's. Its new cases are too few for a pass. Of 6 processes that grew the metal, it grew it in 3, but all of those are just old cases with one more dose. In 6 that grew an oxide or a nitride, it grew no metal, but nothing else either. For 7 precursors, its temperatures of decomposition were a mean 219 K from the published ones (42% of the absolute temperature; +162 K with its sign), or 120 K (23%; +40 K) if their carbon can become graphite, against 85 K for guessing their median. Many of the published ones are only upper bounds, and one is disputed. On the old cases, which are no test of the changes, it grew the metal in 19 of the 24 that did (RPBE in 4, and rev-vdW-DF2 in 2 if every adsorbate crowds every other), and wrongly in 3 of the 11 that didn't. It was off by 78 K (16%; +58 K) in 18 lowest reported temperatures of growth, against 47 K for guessing, and by 267 K (50%; +255 K) in 8 of decomposition, or 126 K (24%; +37 K) with graphite, against 86 K. Temperatures outside 50 to 650 °C count as those ends, and without graphite 9 of the 15 precursors didn't decompose below 650 °C. Most of the processes that grew the metal burn the ligands of Ru, Rh or Ir, and none confirms the model's growth from a chloride, or of a silicide or an aluminide. The model also missed our pass mark on published processes for Co, Cu, Ni, Pt, W and four nitrides, with no silicide or aluminide among them. They were listed beforehand, but the model was then changed after runs on closely related cycles, and a few weren't calculated. In rev-vdW-DF2 it grew the metal in 13 of 15 that did (7 if every adsorbate crowds every other, and 4 in RPBE), though two of those were only a Cu precursor's own decomposition. The count stayed at 13 until more of nitrogen's steps were added, which made it 14, but that came after these results had been seen, so the gain is no test. It grew the metal in just 2 of 12 more that had been set aside as poorer tests. It grew a conducting nitride in 2 of 10 that did, and only from 450 °C. Of 28 that gave an oxide, another nitride or nothing, it wrongly grew the conductor in 11 (4 with that crowding), and nothing in 14. With O₂ or O₃ as the only co-reactant, all 12 processes of Co, Cu, Ni and W really gave oxides, but it gave the metal in 7. It was off by a mean 122 K (23% of the absolute temperature; +89 K with its sign) in 11 lowest reported temperatures of growth, most of all on the nitrides, against 79 K for guessing their median. In 11 temperatures of decomposition, many only bounds and none on Cu or Ni, it was off by 264 K (51%; +264 K), or 135 K (26%; +84 K) with graphite, against 66 K. Those figures count as 650 °C the 2 that didn't grow below that, and the 7 that didn't decompose (1 with graphite)."], "members": [{"member": "Rh(100)", "note": "Perhaps lower in rev-vdW-DF2, r²SCAN+rVV10 and optB88-vdW. The precursor's carbon has no sink in the model's main runs, so any that stays shuts the face, and limits the growth by assumption. A lack of deposition by the precursor alone, or a window's upper end, is therefore no sign that it's stable. In the other limit, if its carbon can also become graphite with no barrier, which may be too easy, the precursor alone first goes on depositing at 275 °C in rev-vdW-DF2. Only bare C atoms and chains become graphite, so any other fragments can jam the face, and delay that by over 100 K.", "rev-vdW-DF2": 323.0, "r²SCAN+rVV10": 323.0, "optB88-vdW": 323.0, "RPBE": 873.0}, {"member": "Rh(111)", "note": "None up to 923 K in RPBE. Perhaps lower in rev-vdW-DF2, r²SCAN+rVV10 and optB88-vdW. The precursor's carbon has no sink in the model's main runs, so any that stays shuts the face, and limits the growth by assumption. A lack of deposition by the precursor alone, or a window's upper end, is therefore no sign that it's stable. In the other limit, if its carbon can also become graphite with no barrier, which may be too easy, the precursor alone first goes on depositing at 325 °C in rev-vdW-DF2. Only bare C atoms and chains become graphite, so any other fragments can jam the face, and delay that by over 100 K.", "rev-vdW-DF2": 323.0, "r²SCAN+rVV10": 323.0, "optB88-vdW": 323.0}, {"member": "Rh(211)", "note": "None up to 923 K in RPBE. Perhaps lower in rev-vdW-DF2, r²SCAN+rVV10 and optB88-vdW. In the model all sites are alike, and each fragment and top has the best place that was found, so on this face every site can act as the step's edge, and the terraces have no paths of their own. As the precursor lands, a ligand already lets go of much of its hold on the metal, so its binding includes that, and its first barriers aren't those of the whole molecule. Whether a search finds such a form is partly chance, and can make similar precursors' binding differ by over 2 eV. The precursor's carbon has no sink in the model's main runs, so any that stays shuts the face, and limits the growth by assumption. A lack of deposition by the precursor alone, or a window's upper end, is therefore no sign that it's stable. In the other limit, if its carbon can also become graphite with no barrier, which may be too easy, the precursor alone first goes on depositing at 275 °C in rev-vdW-DF2. Only bare C atoms and chains become graphite, so any other fragments can jam the face, and delay that by over 100 K.", "rev-vdW-DF2": 323.0, "r²SCAN+rVV10": 323.0, "optB88-vdW": 323.0}], "agreement": {"margin": 25.0, "all methods but RPBE": {"on_each_member's_sign": {"agree": 3, "disagree": 0}, "on_each_pair's_order": {"agree": 0, "disagree": 0, "too_close_to_tell": 3}}, "all methods": {"on_each_member's_sign": {"agree": 3, "disagree": 0}, "on_each_pair's_order": {"agree": 0, "disagree": 0, "too_close_to_tell": 3}}, "r²SCAN+rVV10 against rev-vdW-DF2": {"on_each_member's_sign": {"agree": 3, "disagree": 0}, "on_each_pair's_order": {"agree": 0, "disagree": 0, "too_close_to_tell": 3}, "mean_difference": 0.0, "mean_absolute_difference_as_percent_of_the_mean_size": 0.0, "mean_absolute_difference_in_changes_between_members_as_percent_of_their_mean_size": null}, "optB88-vdW against rev-vdW-DF2": {"on_each_member's_sign": {"agree": 3, "disagree": 0}, "on_each_pair's_order": {"agree": 0, "disagree": 0, "too_close_to_tell": 3}, "mean_difference": 0.0, "mean_absolute_difference_as_percent_of_the_mean_size": 0.0, "mean_absolute_difference_in_changes_between_members_as_percent_of_their_mean_size": null}}}, {"quantity": "the lowest temperature at which the precursor by itself goes on depositing if its carbon can also become graphite with no barrier, in K", "methods_and_checks": ["Our own mean-field simulations of thermal ALD on one face of the film, every 25 °C from 50 to 650 °C, with rate constants from plane-wave DFT: rev-vdW-DF2's structures and vibrations, and each functional's single points. Doses are 10 Pa of the precursor for 2 s and 100 Pa of each co-reactant for 10 s. optB88-vdW is close kin to rev-vdW-DF2, and RPBE has no dispersion, which can give a molecule a false barrier to landing. The model has only the film's own surface and buries free carbon only where a quantity says so, so it can miss the decomposition that ends a real window. It assumes that by-products never return, so that an uphill cycle can run, that a dose of Si or B limits itself, and that just one layer of a compound film can react in a cycle, and mixes freely. It also assumes that H and a co-reactant's own species don't crowd the precursor's, though in DFT's layers they do. Many windows rest on that, so a note gives rev-vdW-DF2's value with shared crowding where it differs. Each cycle has its own list of steps, whose choice can change a carbon-bearing precursor's growth hundreds of times, and decide whether there is any. A full layer can jam, since a step's products need their whole size in it, which can give a false lack of growth. Growth can be very sensitive to those sizes: making one residue 7% smaller cut one cycle's a hundredfold, and giving fragments that differ only in H their own sizes, in place of one, moved some onsets by over 200 K, in several functionals alike. Growth counts as the film's where it's near its composition, the precursor doesn't go on depositing with its residues, and no one foreign solid stays favoured, with over one atom a nm² of its foreign elements on the face, through all the doses (in unlimited growth, the precursor's) of the last cycle, or of most of the last ones where they swing. One usually is after some dose, so a real film may be impure. Growth doesn't count as self-limited where a longer dose of the precursor, or of a co-reactant with Al or Zn, was found to raise the deposit steeply, to several layers. All four functionals put every checked deposition from a halide, a carbonyl or RuO4 too far uphill, by about half of its enthalpy's mean size, so a lack of growth, or etching, may be false even where they agree. This model missed our pass mark against published processes (70% of each outcome right, and temperatures within 50 K, better than guessing their median and 75% in order). So did an earlier version, whose cases guided its changes. It ran at its own doses, on flat faces, and is fitted to no case, but wasn't built blind to any. Growth counted, self-limited or not, at any temperature that the paper tried, unless one foreign solid stayed favoured. The figures are rev-vdW-DF2's. Its new cases are too few for a pass. Of 6 processes that grew the metal, it grew it in 3, but all of those are just old cases with one more dose. In 6 that grew an oxide or a nitride, it grew no metal, but nothing else either. For 7 precursors, its temperatures of decomposition were a mean 219 K from the published ones (42% of the absolute temperature; +162 K with its sign), or 120 K (23%; +40 K) if their carbon can become graphite, against 85 K for guessing their median. Many of the published ones are only upper bounds, and one is disputed. On the old cases, which are no test of the changes, it grew the metal in 19 of the 24 that did (RPBE in 4, and rev-vdW-DF2 in 2 if every adsorbate crowds every other), and wrongly in 3 of the 11 that didn't. It was off by 78 K (16%; +58 K) in 18 lowest reported temperatures of growth, against 47 K for guessing, and by 267 K (50%; +255 K) in 8 of decomposition, or 126 K (24%; +37 K) with graphite, against 86 K. Temperatures outside 50 to 650 °C count as those ends, and without graphite 9 of the 15 precursors didn't decompose below 650 °C. Most of the processes that grew the metal burn the ligands of Ru, Rh or Ir, and none confirms the model's growth from a chloride, or of a silicide or an aluminide. The model also missed our pass mark on published processes for Co, Cu, Ni, Pt, W and four nitrides, with no silicide or aluminide among them. They were listed beforehand, but the model was then changed after runs on closely related cycles, and a few weren't calculated. In rev-vdW-DF2 it grew the metal in 13 of 15 that did (7 if every adsorbate crowds every other, and 4 in RPBE), though two of those were only a Cu precursor's own decomposition. The count stayed at 13 until more of nitrogen's steps were added, which made it 14, but that came after these results had been seen, so the gain is no test. It grew the metal in just 2 of 12 more that had been set aside as poorer tests. It grew a conducting nitride in 2 of 10 that did, and only from 450 °C. Of 28 that gave an oxide, another nitride or nothing, it wrongly grew the conductor in 11 (4 with that crowding), and nothing in 14. With O₂ or O₃ as the only co-reactant, all 12 processes of Co, Cu, Ni and W really gave oxides, but it gave the metal in 7. It was off by a mean 122 K (23% of the absolute temperature; +89 K with its sign) in 11 lowest reported temperatures of growth, most of all on the nitrides, against 79 K for guessing their median. In 11 temperatures of decomposition, many only bounds and none on Cu or Ni, it was off by 264 K (51%; +264 K), or 135 K (26%; +84 K) with graphite, against 66 K. Those figures count as 650 °C the 2 that didn't grow below that, and the 7 that didn't decompose (1 with graphite)."], "members": [{"member": "Rh(100)", "note": "No temperature can be given in RPBE. With shared crowding, 573 K. The precursor's carbon has no sink in the model's main runs, so any that stays shuts the face, and limits the growth by assumption. A lack of deposition by the precursor alone, or a window's upper end, is therefore no sign that it's stable. In the other limit, if its carbon can also become graphite with no barrier, which may be too easy, the precursor alone first goes on depositing at 275 °C in rev-vdW-DF2. Only bare C atoms and chains become graphite, so any other fragments can jam the face, and delay that by over 100 K.", "rev-vdW-DF2": 548.0, "r²SCAN+rVV10": 598.0, "optB88-vdW": 548.0}, {"member": "Rh(111)", "note": "No temperature can be given in RPBE. The precursor's carbon has no sink in the model's main runs, so any that stays shuts the face, and limits the growth by assumption. A lack of deposition by the precursor alone, or a window's upper end, is therefore no sign that it's stable. In the other limit, if its carbon can also become graphite with no barrier, which may be too easy, the precursor alone first goes on depositing at 325 °C in rev-vdW-DF2. Only bare C atoms and chains become graphite, so any other fragments can jam the face, and delay that by over 100 K.", "rev-vdW-DF2": 598.0, "r²SCAN+rVV10": 623.0, "optB88-vdW": 623.0}, {"member": "Rh(211)", "note": "No temperature can be given in RPBE. In the model all sites are alike, and each fragment and top has the best place that was found, so on this face every site can act as the step's edge, and the terraces have no paths of their own. As the precursor lands, a ligand already lets go of much of its hold on the metal, so its binding includes that, and its first barriers aren't those of the whole molecule. Whether a search finds such a form is partly chance, and can make similar precursors' binding differ by over 2 eV. The precursor's carbon has no sink in the model's main runs, so any that stays shuts the face, and limits the growth by assumption. A lack of deposition by the precursor alone, or a window's upper end, is therefore no sign that it's stable. In the other limit, if its carbon can also become graphite with no barrier, which may be too easy, the precursor alone first goes on depositing at 275 °C in rev-vdW-DF2. Only bare C atoms and chains become graphite, so any other fragments can jam the face, and delay that by over 100 K.", "rev-vdW-DF2": 548.0, "r²SCAN+rVV10": 573.0, "optB88-vdW": 548.0}], "agreement": {"margin": 25.0, "all methods": {"on_each_member's_sign": {"agree": 3, "disagree": 0}, "on_each_pair's_order": {"agree": 1, "disagree": 0, "too_close_to_tell": 2}}, "r²SCAN+rVV10 against rev-vdW-DF2": {"on_each_member's_sign": {"agree": 3, "disagree": 0}, "on_each_pair's_order": {"agree": 1, "disagree": 0, "too_close_to_tell": 2}, "mean_difference": 33.3, "mean_absolute_difference_as_percent_of_the_mean_size": 5.9, "mean_absolute_difference_in_changes_between_members_as_percent_of_their_mean_size": 50.0}, "optB88-vdW against rev-vdW-DF2": {"on_each_member's_sign": {"agree": 3, "disagree": 0}, "on_each_pair's_order": {"agree": 2, "disagree": 0, "too_close_to_tell": 1}, "mean_difference": 8.33, "mean_absolute_difference_as_percent_of_the_mean_size": 1.5, "mean_absolute_difference_in_changes_between_members_as_percent_of_their_mean_size": 50.0}}}, {"quantity": "the width of the film's window of self-limited growth up to 400 °C, in K (25 for each temperature in it)", "methods_and_checks": ["Our own mean-field simulations of thermal ALD on one face of the film, every 25 °C from 50 to 650 °C, with rate constants from plane-wave DFT: rev-vdW-DF2's structures and vibrations, and each functional's single points. Doses are 10 Pa of the precursor for 2 s and 100 Pa of each co-reactant for 10 s. optB88-vdW is close kin to rev-vdW-DF2, and RPBE has no dispersion, which can give a molecule a false barrier to landing. The model has only the film's own surface and buries free carbon only where a quantity says so, so it can miss the decomposition that ends a real window. It assumes that by-products never return, so that an uphill cycle can run, that a dose of Si or B limits itself, and that just one layer of a compound film can react in a cycle, and mixes freely. It also assumes that H and a co-reactant's own species don't crowd the precursor's, though in DFT's layers they do. Many windows rest on that, so a note gives rev-vdW-DF2's value with shared crowding where it differs. Each cycle has its own list of steps, whose choice can change a carbon-bearing precursor's growth hundreds of times, and decide whether there is any. A full layer can jam, since a step's products need their whole size in it, which can give a false lack of growth. Growth can be very sensitive to those sizes: making one residue 7% smaller cut one cycle's a hundredfold, and giving fragments that differ only in H their own sizes, in place of one, moved some onsets by over 200 K, in several functionals alike. Growth counts as the film's where it's near its composition, the precursor doesn't go on depositing with its residues, and no one foreign solid stays favoured, with over one atom a nm² of its foreign elements on the face, through all the doses (in unlimited growth, the precursor's) of the last cycle, or of most of the last ones where they swing. One usually is after some dose, so a real film may be impure. Growth doesn't count as self-limited where a longer dose of the precursor, or of a co-reactant with Al or Zn, was found to raise the deposit steeply, to several layers. All four functionals put every checked deposition from a halide, a carbonyl or RuO4 too far uphill, by about half of its enthalpy's mean size, so a lack of growth, or etching, may be false even where they agree. This model missed our pass mark against published processes (70% of each outcome right, and temperatures within 50 K, better than guessing their median and 75% in order). So did an earlier version, whose cases guided its changes. It ran at its own doses, on flat faces, and is fitted to no case, but wasn't built blind to any. Growth counted, self-limited or not, at any temperature that the paper tried, unless one foreign solid stayed favoured. The figures are rev-vdW-DF2's. Its new cases are too few for a pass. Of 6 processes that grew the metal, it grew it in 3, but all of those are just old cases with one more dose. In 6 that grew an oxide or a nitride, it grew no metal, but nothing else either. For 7 precursors, its temperatures of decomposition were a mean 219 K from the published ones (42% of the absolute temperature; +162 K with its sign), or 120 K (23%; +40 K) if their carbon can become graphite, against 85 K for guessing their median. Many of the published ones are only upper bounds, and one is disputed. On the old cases, which are no test of the changes, it grew the metal in 19 of the 24 that did (RPBE in 4, and rev-vdW-DF2 in 2 if every adsorbate crowds every other), and wrongly in 3 of the 11 that didn't. It was off by 78 K (16%; +58 K) in 18 lowest reported temperatures of growth, against 47 K for guessing, and by 267 K (50%; +255 K) in 8 of decomposition, or 126 K (24%; +37 K) with graphite, against 86 K. Temperatures outside 50 to 650 °C count as those ends, and without graphite 9 of the 15 precursors didn't decompose below 650 °C. Most of the processes that grew the metal burn the ligands of Ru, Rh or Ir, and none confirms the model's growth from a chloride, or of a silicide or an aluminide. The model also missed our pass mark on published processes for Co, Cu, Ni, Pt, W and four nitrides, with no silicide or aluminide among them. They were listed beforehand, but the model was then changed after runs on closely related cycles, and a few weren't calculated. In rev-vdW-DF2 it grew the metal in 13 of 15 that did (7 if every adsorbate crowds every other, and 4 in RPBE), though two of those were only a Cu precursor's own decomposition. The count stayed at 13 until more of nitrogen's steps were added, which made it 14, but that came after these results had been seen, so the gain is no test. It grew the metal in just 2 of 12 more that had been set aside as poorer tests. It grew a conducting nitride in 2 of 10 that did, and only from 450 °C. Of 28 that gave an oxide, another nitride or nothing, it wrongly grew the conductor in 11 (4 with that crowding), and nothing in 14. With O₂ or O₃ as the only co-reactant, all 12 processes of Co, Cu, Ni and W really gave oxides, but it gave the metal in 7. It was off by a mean 122 K (23% of the absolute temperature; +89 K with its sign) in 11 lowest reported temperatures of growth, most of all on the nitrides, against 79 K for guessing their median. In 11 temperatures of decomposition, many only bounds and none on Cu or Ni, it was off by 264 K (51%; +264 K), or 135 K (26%; +84 K) with graphite, against 66 K. Those figures count as 650 °C the 2 that didn't grow below that, and the 7 that didn't decompose (1 with graphite)."], "members": [{"member": "Rh(100)", "note": "The precursor's carbon has no sink in the model's main runs, so any that stays shuts the face, and limits the growth by assumption. A lack of deposition by the precursor alone, or a window's upper end, is therefore no sign that it's stable. In the other limit, if its carbon can also become graphite with no barrier, which may be too easy, the precursor alone first goes on depositing at 275 °C in rev-vdW-DF2. Only bare C atoms and chains become graphite, so any other fragments can jam the face, and delay that by over 100 K.", "rev-vdW-DF2": 0.0, "r²SCAN+rVV10": 0.0, "optB88-vdW": 0.0, "RPBE": 0.0}, {"member": "Rh(111)", "note": "The precursor's carbon has no sink in the model's main runs, so any that stays shuts the face, and limits the growth by assumption. A lack of deposition by the precursor alone, or a window's upper end, is therefore no sign that it's stable. In the other limit, if its carbon can also become graphite with no barrier, which may be too easy, the precursor alone first goes on depositing at 325 °C in rev-vdW-DF2. Only bare C atoms and chains become graphite, so any other fragments can jam the face, and delay that by over 100 K.", "rev-vdW-DF2": 0.0, "r²SCAN+rVV10": 0.0, "optB88-vdW": 0.0, "RPBE": 0.0}, {"member": "Rh(211)", "note": "In the model all sites are alike, and each fragment and top has the best place that was found, so on this face every site can act as the step's edge, and the terraces have no paths of their own. As the precursor lands, a ligand already lets go of much of its hold on the metal, so its binding includes that, and its first barriers aren't those of the whole molecule. Whether a search finds such a form is partly chance, and can make similar precursors' binding differ by over 2 eV. The precursor's carbon has no sink in the model's main runs, so any that stays shuts the face, and limits the growth by assumption. A lack of deposition by the precursor alone, or a window's upper end, is therefore no sign that it's stable. In the other limit, if its carbon can also become graphite with no barrier, which may be too easy, the precursor alone first goes on depositing at 275 °C in rev-vdW-DF2. Only bare C atoms and chains become graphite, so any other fragments can jam the face, and delay that by over 100 K.", "rev-vdW-DF2": 0.0, "r²SCAN+rVV10": 0.0, "optB88-vdW": 0.0, "RPBE": 0.0}], "agreement": {"margin": 25.0, "all methods but RPBE": {"on_each_member's_sign": {"agree": 0, "disagree": 0, "too_close_to_tell": 3}, "on_each_pair's_order": {"agree": 0, "disagree": 0, "too_close_to_tell": 3}}, "all methods": {"on_each_member's_sign": {"agree": 0, "disagree": 0, "too_close_to_tell": 3}, "on_each_pair's_order": {"agree": 0, "disagree": 0, "too_close_to_tell": 3}}, "r²SCAN+rVV10 against rev-vdW-DF2": {"on_each_member's_sign": {"agree": 0, "disagree": 0, "too_close_to_tell": 3}, "on_each_pair's_order": {"agree": 0, "disagree": 0, "too_close_to_tell": 3}, "mean_difference": 0.0, "mean_absolute_difference_as_percent_of_the_mean_size": null, "mean_absolute_difference_in_changes_between_members_as_percent_of_their_mean_size": null}, "optB88-vdW against rev-vdW-DF2": {"on_each_member's_sign": {"agree": 0, "disagree": 0, "too_close_to_tell": 3}, "on_each_pair's_order": {"agree": 0, "disagree": 0, "too_close_to_tell": 3}, "mean_difference": 0.0, "mean_absolute_difference_as_percent_of_the_mean_size": null, "mean_absolute_difference_in_changes_between_members_as_percent_of_their_mean_size": null}, "RPBE against rev-vdW-DF2": {"on_each_member's_sign": {"agree": 0, "disagree": 0, "too_close_to_tell": 3}, "on_each_pair's_order": {"agree": 0, "disagree": 0, "too_close_to_tell": 3}, "mean_difference": 0.0, "mean_absolute_difference_as_percent_of_the_mean_size": null, "mean_absolute_difference_in_changes_between_members_as_percent_of_their_mean_size": null}}}]}